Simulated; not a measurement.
{"material": "amorphous Si₅₃Sr₃₉Ti₈ oxide", "family": "silicate, aluminate and oxynitride glasses", "design": {"Al": 0, "Mg": 0, "Sr": 39, "La": 0, "Y": 0, "Sc": 0, "Ta": 0, "Ti": 8, "nitrogen": 0}, "nominal_atomic_percent": {"Si": 20.31, "Sr": 14.94, "Ti": 3.06, "O": 61.69}, "method": "One small cell of this glass, which a learned potential quenched from the melt. r²SCAN in the DFT code relaxed the atoms without spin, in a cell whose volume the potential had set, and HSE06 was run on the result. A gap lies between a cell's highest filled and lowest empty levels at Γ, so tail and defect states count. The formation energy is from the elements' crystals and O₂ and N₂ molecules, with no correction. The quench is many orders of magnitude faster than any real melt's, and the glass has no hydrogen or pores, so a deposited film may be denser or lighter. This composition may crystallise or unmix when it is really melted.", "check_against_measurements": "None of these values has been checked against measurements.", "atoms_in_the_cell": {"O": 50, "Si": 17, "Sr": 12, "Ti": 2}, "shows_crystalline_order": false, "formation_energy_ev_per_atom": -3.114, "r2scan_gap_ev": 3.615, "hse06_gap_ev": 4.95, "relaxation": {"converged": true, "steps": 11, "energy_change_ev": -0.127, "largest_force_left_ev_per_angstrom": 0.026}, "structure_from_the_learned_potential": {"cubic_cell_side_angstrom": 10.689, "positions_angstrom": {"O": [[8.858, 1.396, 5.941], [6.604, 0.983, 7.908], [4.352, 10.185, 7.632], [10.06, 1.067, 0.275], [1.531, 0.991, 9.099], [2.555, 0.941, 2.644], [4.367, 1.542, 9.174], [5.391, 3.621, 6.204], [10.25, 10.613, 7.602], [2.531, 7.833, 8.342], [1.53, 4.638, 7.048], [6.427, 5.837, 7.333], [2.785, 2.807, 10.648], [5.856, 9.994, 9.809], [8.657, 7.372, 5.222], [5.066, 1.134, 1.929], [2.033, 9.698, 6.518], [3.166, 0.094, 0.233], [9.809, 5.341, 4.04], [9.728, 5.423, 6.753], [7.496, 8.689, 0.73], [0.409, 6.388, 8.819], [0.511, 8.987, 9.708], [7.92, 5.275, 1.357], [5.702, 3.947, 2.934], [10.083, 6.329, 0.5], [3.18, 7.541, 5.565], [8.676, 1.362, 3.287], [1.917, 7.072, 0.143], [7.699, 4.787, 5.344], [0.387, 1.33, 4.484], [1.281, 5.086, 1.899], [7.755, 9.579, 6.431], [5.377, 5.344, 9.694], [5.466, 5.87, 4.813], [7.298, 9.019, 3.773], [8.44, 9.853, 9.188], [8.119, 5.469, 9.416], [9.138, 1.869, 8.758], [3.967, 9.335, 2.183], [3.374, 4.354, 3.982], [2.955, 1.603, 6.581], [9.613, 9.845, 4.56], [9.682, 3.709, 0.012], [0.639, 7.619, 2.479], [4.005, 10.469, 4.994], [6.657, 7.65, 9.173], [7.577, 2.178, 0.394], [0.841, 7.226, 6.442], [4.478, 6.389, 2.505]], "Si": [[6.194, 4.97, 5.98], [6.642, 6.023, 8.944], [9.541, 0.863, 4.537], [0.503, 5.837, 7.307], [7.233, 9.019, 9.875], [9.008, 2.206, 10.347], [8.277, 8.973, 5.051], [0.851, 6.498, 1.315], [4.711, 5.128, 3.483], [2.241, 8.076, 6.725], [9.008, 5.776, 5.35], [3.36, 0.046, 6.435], [5.34, 0.316, 8.616], [2.868, 1.365, 9.959], [1.293, 7.618, 9.414], [3.732, 0.202, 1.795], [8.932, 5.191, 0.121]], "Sr": [[4.319, 2.153, 4.32], [8.084, 3.677, 3.103], [1.607, 5.866, 4.235], [4.429, 7.573, 0.436], [0.528, 2.17, 6.877], [4.967, 8.334, 4.17], [1.53, 9.818, 3.866], [3.723, 3.791, 7.874], [7.241, 0.137, 1.844], [8.744, 7.398, 2.397], [5.396, 3.328, 0.577], [1.094, 2.717, 1.75]], "Ti": [[10.537, 10.665, 9.354], [8.333, 0.364, 7.467]]}}, "structure_relaxed_by_dft": {"cubic_cell_side_angstrom": 10.689, "positions_angstrom": {"O": [[8.878, 1.318, 5.985], [6.638, 0.914, 7.895], [4.356, 10.192, 7.552], [10.088, 1.081, 0.337], [1.562, 1.042, 9.116], [2.549, 0.975, 2.607], [4.396, 1.516, 9.146], [5.395, 3.646, 6.218], [10.276, 10.569, 7.658], [2.479, 7.871, 8.325], [1.493, 4.682, 7.128], [6.48, 5.865, 7.301], [2.861, 2.813, 10.634], [5.8, 9.944, 9.774], [8.699, 7.34, 5.137], [5.06, 1.14, 1.926], [1.996, 9.74, 6.498], [3.182, 0.086, 0.231], [9.846, 5.277, 4.044], [9.7, 5.433, 6.761], [7.382, 8.668, 0.747], [0.326, 6.498, 8.807], [0.534, 9.048, 9.81], [7.89, 5.251, 1.341], [5.703, 3.956, 2.961], [10.064, 6.294, 0.509], [3.151, 7.58, 5.563], [8.65, 1.342, 3.344], [1.908, 7.062, 0.114], [7.7, 4.777, 5.307], [0.387, 1.341, 4.507], [1.34, 5.091, 1.869], [7.814, 9.516, 6.45], [5.378, 5.263, 9.62], [5.477, 5.898, 4.819], [7.308, 9.023, 3.795], [8.388, 9.823, 9.21], [8.107, 5.428, 9.411], [9.205, 1.783, 8.815], [3.939, 9.357, 2.23], [3.386, 4.411, 3.987], [2.935, 1.637, 6.582], [9.653, 9.827, 4.564], [9.683, 3.695, 0.026], [0.629, 7.596, 2.447], [3.929, 10.502, 4.947], [6.619, 7.602, 9.198], [7.588, 2.159, 0.408], [0.816, 7.246, 6.412], [4.516, 6.409, 2.498]], "Si": [[6.206, 4.981, 5.968], [6.636, 5.987, 8.918], [9.555, 0.838, 4.561], [0.46, 5.892, 7.316], [7.182, 8.983, 9.876], [9.024, 2.181, 10.387], [8.324, 8.944, 5.04], [0.846, 6.478, 1.293], [4.731, 5.155, 3.486], [2.2, 8.121, 6.705], [9.022, 5.743, 5.327], [3.322, 0.08, 6.405], [5.34, 0.28, 8.577], [2.926, 1.363, 9.961], [1.264, 7.673, 9.424], [3.734, 0.215, 1.796], [8.914, 5.164, 0.117]], "Sr": [[4.297, 2.194, 4.309], [8.089, 3.648, 3.096], [1.616, 5.912, 4.207], [4.432, 7.648, 0.485], [0.509, 2.181, 6.889], [4.982, 8.364, 4.234], [1.561, 9.834, 3.802], [3.726, 3.803, 7.899], [7.234, 0.137, 1.855], [8.704, 7.368, 2.368], [5.419, 3.342, 0.589], [1.108, 2.722, 1.689]], "Ti": [[10.612, 0.048, 9.382], [8.354, 0.292, 7.495]]}}, "run_times": ["a learned potential's quench at 7 K/ps in LAMMPS, 4 melts to a run, 4 runs (399 to 400 atoms): 2,406 to 3,253 s each on 4 vCPUs (AMD EPYC, Intel Xeon).", "a learned potential's quench of 6 small cells in LAMMPS (78 atoms): 177 s on 4 vCPUs (AMD EPYC).", "r²SCAN relaxation, 6 runs (78 to 81 atoms): 38 to 141 s each on 16 vCPUs (AMD EPYC, Intel Xeon).", "r²SCAN single point, 6 runs (78 to 81 atoms): 6 to 16 s each on 16 vCPUs (AMD EPYC, Intel Xeon).", "HSE06 single point, 6 runs (78 to 81 atoms): 12 to 34 s each on 16 vCPUs (AMD EPYC, Intel Xeon)."]}